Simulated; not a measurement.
{"formula": "Sr3PtP2", "space_group": "Pnma", "property": "orbital make-up of the electronic states", "method": {"name": "r²SCAN+rVV10, with Löwdin's projections of the states", "program": "our DFT code", "known_error": "In our tests on 61 crystals, our DFT code and VASP agreed within 0.05 eV on a centre and 1 point on a share nine times in ten, but another choice of orbitals often changes a share by 10 to 60% of itself, and typically moves a centre by 0.1 eV, or by 0.3 for an early metal's d and 0.7 for a metal's p."}, "notes": ["Our DFT code projects the states on free atoms' orbitals, made orthogonal by Löwdin's method, and our own script averages over energy, so counts and shares are approximate.", "A shell's centre is the mean energy of the middle 80% of its filled states, over all its element's atoms, and its marks are the means around their 10% and 90% points. Its count includes its share of the bonds, so a formally empty shell has one too.", "Energies are from the valence-band top, and states are counted down to −12 eV, or −17 for P 3p. A shell may have gaps between its marks, so its centre is a mean and needn't be a level. Weight in a distant band can pull a mark far out, and the centre too.", "The shares of the highest filled and the lowest empty state are means over any states that are degenerate with them. Those within 0.3 eV can differ, since a flatter band nearby can outweigh that state.", "The rest of the states lies in shells that aren't named, such as most elements' outer s, or in no orbital, as between the atoms. Most metals' empty p shells aren't projected on, so their neighbours' counts and shares take in part of that weight.", "The empty d shell of Sr is projected on for the shares, and not for the counts.", "The d shell of Sr is wide enough to take in part of the neighbours' states, so its weight in the filled states can be too high.", "These states are calculated without spin–orbit coupling, which would split Pt 5d."], "caution": "The crystal's structure or ground state is in some doubt; see the notes after the results.", "structure": {"cell": {"a": 11.854, "b": 4.376, "c": 12.034}, "sites": [["Sr", "4c", 0.0583, 0.25, 0.1196], ["Sr", "4c", 0.2083, 0.25, 0.8056], ["Sr", "4c", 0.3785, 0.25, 0.0505], ["Pt", "4c", 0.1203, 0.25, 0.3592], ["P", "4c", 0.3047, 0.25, 0.4848], ["P", "4c", 0.4718, 0.25, 0.813]], "relaxed_in": "r²SCAN+rVV10", "starting_structure": "a guess, made by putting other elements into a known structure and scaling its cell"}, "values": {"filled_shells": {"Pt 5d": {"electrons_per_atom": 9.3, "centre_eV": -3.24, "lower_mark_eV": -4.5, "upper_mark_eV": -1.3}, "P 3p": {"electrons_per_atom": 4.6, "centre_eV": -2.54, "lower_mark_eV": -4.6, "upper_mark_eV": -0.9}}, "shares_within_0.3_eV_of_the_valence_band_top_percent": {"P 3p": 41, "Pt 5d": 28, "Sr 4d": 26, "the rest": 6}, "shares_within_0.3_eV_of_the_conduction_band_bottom_percent": {"Sr 4d": 60, "P 3p": 8, "Pt 5d": 4, "the rest": 28}, "shares_of_the_highest_filled_state_percent": {"P 3p": 43, "Pt 5d": 27, "Sr 4d": 26, "the rest": 4}, "shares_of_the_lowest_empty_state_percent": {"Sr 4d": 63, "Pt 5d": 4, "P 3p": 2, "the rest": 32}}, "ground_state": {"method": "r²SCAN+rVV10", "program": "our DFT code", "energy_above_hull_meV_per_atom": 65, "magnetic_order": "none"}, "notes_on_the_results": {"notes": ["The remaining notes are on the crystal's structure and ground state.", "In r²SCAN+rVV10, a gap as narrow as this crystal's is often half the real one, or less."]}, "run_times": {"this_property": ["Our DFT code, r²SCAN+rVV10 single point with density of states, 2 runs (24 atoms, 63 k-points, 325-point k-mesh for the density of states): 63 s to 2.2 min each on 16 vCPUs (Intel Xeon).", "Of these, the runs added for the analysis of the shells (methods run: r²SCAN+rVV10) used 35 vCPU-minutes.", "Of these, the runs added for the analysis of the band edges (methods run: r²SCAN+rVV10) used 17 vCPU-minutes.", "A calculation may also rest on runs that weren't added for it."]}}